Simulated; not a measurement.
{"formula": "SrPt2Ga", "space_group": "R-3m", "property": "plasma frequency and Fermi velocity", "method": {"name": "r²SCAN", "program": "The DFT code and BoltzTraP2 26.3.1", "known_error": "In our tests on 28 metals, its plasma frequencies missed the measured ones by 13% in the median and were mostly too high, most of all in the magnets Fe and FeSn, at 1.7 and 2.6 times the measured."}, "notes": ["BoltzTraP2 interpolated the bands from 1887 irreducible k-points. The sums over the Fermi surface are at 300 K, without spin–orbit coupling. The plasma frequency is Drude's, unscreened. All electrons are taken to have one mean free path λ, which isn't calculated. Correlations that make electrons heavier are left out."], "values": {"plasma_frequency_eV": 4.18, "rms_fermi_velocity_1e5_m_per_s": 5.73, "resistivity_times_mean_free_path_1e-16_ohm_m2": 17.7, "lowest_plasma_frequency_eV": 3.14, "highest_plasma_frequency_eV": 5.72, "resistivity_times_mean_free_path_along_best_axis_1e-16_ohm_m2": 10.1, "resistivity_times_mean_free_path_along_worst_axis_1e-16_ohm_m2": 28.3}, "structure": {"cell": {"a": 5.692, "c": 24.607}, "sites": [["Sr", "3a", 0, 0, 0], ["Sr", "6c", 0, 0, 0.1398], ["Pt", "18h", 0.1671, 0.8329, 0.2535], ["Ga", "3b", 0, 0, 0.5], ["Ga", "6c", 0, 0, 0.3324]], "relaxed_in": "r²SCAN", "starting_structure": "a guess, made by putting other elements into another crystal's structure, and relaxing or resizing it with learned potentials"}, "ground_state": {"method": "r²SCAN", "program": "dft", "energy_above_hull_meV_per_atom": 2, "magnetic_order": "none"}, "notes_on_the_results": {"notes": ["The plasma frequency is 3.14 eV in the ab plane and 5.72 along c, with a root mean square of 4.18. On their own k-mesh, these sums have 0.39 states per eV and atom at the Fermi level.", "The resistivity times λ is 28.3 × 10⁻¹⁶ Ω m² in the ab plane and 10.1 along c, with a harmonic mean of 17.7."]}, "run_times": {"this_property": ["r²SCAN single point with band energies (12 atoms, 196 k-points, bands at 40 k-points): 24 s on 4 vCPUs (AMD EPYC).", "r²SCAN single point with band energies, 7 runs (12 atoms, 196 k-points): from 14 s (bands at 133 k-points) to 34 s (bands at 786 k-points) on 16 vCPUs (AMD EPYC), summing to 3.1 min.", "BoltzTraP2, band interpolation and Boltzmann transport, 4 runs (12 atoms, 7 bands): from 5 s (40 irreducible k-points) to 26 s (1,887 irreducible k-points) on 4 vCPUs (Intel Xeon), summing to 44 s.", "Together these used 54 vCPU-minutes."]}}